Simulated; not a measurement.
{"material": "Pna2₁ ZnGeN₂(010) on F-43m AlP(110)", "family": "junctions of semiconductors and insulators", "design": {"substrate": "AlP", "film": "ZnGeN2", "fit": 1}, "method": "One abrupt interface between two stoichiometric slabs in vacuum, at 0 K, with the film strained to the substrate. Indices are on the axes of each space group's standard setting. Each crystal was relaxed beforehand in r²SCAN+rVV10 in VASP. The learned potential PET-MAD ranked its faces and endings, and with D3 chose the arrangement, and but for magnetic metals and some other magnets set the film's thinning and inner displacements and each slab's far face, which DFT holds as they are. r²SCAN+rVV10 in our DFT code (PAW, 480 eV, dipole correction) relaxed up to 6 Å on each side of the interface, and the same atoms of each slab alone, for up to three pairs of endings. The values are those of the pair with the highest work of separation less the cost of its two cuts, which is the potential's less what the bare slabs gain in DFT. Band edges are those of the unstrained bulk crystals in HSE06, plus any spin–orbit shift from r²SCAN in VASP, lined up by the atoms' potentials in each slab's middle, and followed to the interface along any field there.", "check_against_measurements": {"summary": "The valence offsets were compared with published measurements on 103 pairs, whatever face was measured, and the conduction offsets on 40, many of them derived from measured gaps. They were 0.91 and 0.93 eV off (root mean square). Half of the valence offsets were within 0.38 eV, but 19 missed by over 1 eV, and the worst by 3.9 eV. Sorted afterwards, those with a face that is said to be made neutral by a partly filled plane, or with a warning of a field, did no better than predicting no change, and those with a gap of over 6 eV were about 1.2 eV off. The work and the dipole are unchecked. About a fifth of the library was added after this comparison: most of its magnets, ordered alloys and semimetals, every crystal of over 24 atoms, and those with Pr, Nd or a noble gas.", "properties": {"valence offset": {"bar": "missed, with a mean error in a change of 0.92 eV, against a bar of 0.35 and 1.76 for predicting no change", "least_change_taken_as_resolved": "0.95 eV"}, "conduction offset": {"bar": "missed, with a mean error in a change of 0.70 eV, against a bar of 0.35 and 1.42 for predicting no change", "least_change_taken_as_resolved": "0.95 eV"}}}, "known_limit": "Our DFT code often warns that a k-mesh, which is shifted off Γ, lacks the crystal's symmetry. For 107 bulk crystals with that warning, the HSE06 gaps were within 0.1 eV of VASP's. Its effect on the slabs is untested.", "warnings": ["Nothing tests how far the two crystals would react in time, or whether this interface could be grown. Other faces, endings or oxygen contents can give very different values."], "caution": "Some of these results are doubtful; see the notes after them.", "substrate": {"formula": "AlP", "space_group": "F-43m", "lattice_lengths_A": [5.464, 5.464, 5.464], "face": "(110)", "cells_in_the_ending": 1, "outer_planes_before_relaxing": "AlP, AlP at 1.9 Å", "on_the_relaxed_bare_face": "each element's outermost atom lies at a depth of 0.0 Å for P and 0.6 Å for Al", "hse06_gap_eV": 2.27, "r2scan_rvv10_gap_without_spin_orbit_coupling_eV": 1.86, "spin_orbit_coupling_included": false, "bare_ionisation_energy_eV": 6.29, "bare_electron_affinity_eV": 4.03}, "film": {"formula": "ZnGeN2", "space_group": "Pna2_1", "lattice_lengths_A": [5.439, 6.42, 5.182], "face": "(010)", "cells_in_the_ending": 1, "outer_planes_before_relaxing": "ZnGeN₂, ZnGeN₂ at 1.7 Å", "on_the_relaxed_bare_face": "each element's outermost atom lies at a depth of 0.0 Å for N, 0.3 Å for Zn and 0.4 Å for Ge", "note": "The lattice lengths are the unstrained crystal's, and the bare levels the strained film's.", "hse06_gap_eV": 3.26, "r2scan_rvv10_gap_without_spin_orbit_coupling_eV": 2.27, "spin_orbit_coupling_included": true, "bare_ionisation_energy_eV": 6.92, "bare_electron_affinity_eV": 3.66}, "fit": "3 cells of ZnGeN₂(010) on 4 of AlP(110), with [100] along [001], in 84.4 Å² and 224 atoms; the film is strained by +0.4% and −0.6% in the plane and +0.1% along its normal", "values": {"valence_offset_eV": -1.0, "conduction_offset_eV": 0.0, "work_of_separation_J_per_m2": 1.77, "shortest_distance_across_A": 1.76, "interface_dipole_eV": -0.37, "alignment": "between types I and II, as the two conduction edges are nearly level"}, "standard_errors": {"work_of_separation_J_per_m2": 0.04, "valence_offset_eV": 0.07, "conduction_offset_eV": 0.07, "interface_dipole_eV": 0.05}, "definitions": {"valence_offset_eV": "The film's valence edge less the substrate's.", "conduction_offset_eV": "The film's conduction edge less the substrate's.", "work_of_separation_J_per_m2": "The energy to part the interface into two relaxed slabs, with the film still strained.", "shortest_distance_across_A": "The shortest distance between an atom of the substrate and one of the film.", "interface_dipole_eV": "How far joining raises the film's levels against the substrate's, from where a common vacuum level puts them.", "standard_errors": "Rough allowances for tied endings, a field in a slab, charge in r²SCAN's bands or a semimetal's gap on the k-mesh. They aren't statistical, and leave out the method's own error."}, "search": ["the learned potential PET-MAD, with D3's dispersion, relaxed 32 placings of 2 pairs of endings, and has a work of separation of 1.78 J/m² for this one", "AlP ends, before relaxing and in one cell of its face, in AlP, AlP at 1.9 Å", "ZnGeN₂ ends, before relaxing and in one cell of its face, in ZnGeN₂, ZnGeN₂ at 1.7 Å"], "other_endings": ["in the same DFT with ZnGeN₂ ending in another arrangement of the same planes, which ranks 0.04 J/m² behind: valence offset −1.13 eV, conduction offset −0.13 eV, dipole −0.47 eV and work of separation 1.68 J/m², with a bare ionisation energy of 6.96 eV for ZnGeN₂ and N–P nearest across (its joined cell's furthest atom, of Al, moved 1.30 Å; less sure, for a rearranged joined cell)", "another pair of endings ties with the first, in this ranking or in the potential's alone, so its values could have come first"], "bonding": "shortest distance across 1.76 Å (N–P, the film's atom first); contacts within 1.17 times their covalent radii and 0.7 Å of both atoms' shortest: N–P 2.4 per nm² at 1.76–1.79 Å, N–Al 4.7 per nm² at 1.91–1.94 Å, Ge–P 2.4 per nm² at 2.29 Å, Zn–Al 1.2 per nm² at 2.36 Å", "structure": {"cell_A": [[0.0, 5.464, 0.0], [-15.453, 0.0, 0.0], [0.0, 0.0, 50.4]], "symbols": "Al P Al P Al P Al P Al P Al P Al P Al P Al P Al P Al P Al P Al P Al P Al P Al P Al P Al P Al P Al P Al P Al P Al P Al P Al P Al P Al P Al P Al P Al P Al P Al P Al P Al P Al P Al P Al P Al P Al P Al P N Zn Ge N N Ge Zn N N Zn Ge N N Ge Zn N N Zn Ge N N Ge Zn N N Zn Ge N N Ge Zn N N Zn Ge N N Ge Zn N N Zn Ge N N Ge Zn N N Zn Ge N N Ge Zn N N Zn Ge N N Ge Zn N N Zn Ge N N Ge Zn N N Zn Ge N N Ge Zn N N Zn Ge N N Ge Zn N N Zn Ge N N Ge Zn N N Zn Ge N N Ge Zn N N Zn Ge N N Ge Zn N N Zn Ge N N Ge Zn N N Zn Ge N N Ge Zn N N Zn Ge N N Ge Zn N N Zn Ge N N Ge Zn N", "substrate_atoms": 80, "positions_from_the_learned_potential_A": [[-9.66, 2.33, 7.34], [-11.6, 1.22, 6.73], [-11.59, 0.0, 8.75], [-9.66, 4.1, 8.85], [-9.66, 2.72, 10.78], [-11.59, 1.34, 10.75], [-11.59, 0.0, 12.69], [-9.66, 4.1, 12.69], [-9.66, 2.73, 14.62], [-11.59, 1.37, 14.62], [-11.59, 0.0, 16.56], [-9.66, 4.1, 16.56], [-9.66, 2.73, 18.49], [-11.59, 1.37, 18.49], [-11.63, 5.43, 20.4], [-9.66, 4.11, 20.36], [-9.57, 2.52, 22.05], [-11.62, 1.39, 22.31], [-11.16, 0.2, 24.25], [-9.78, 3.93, 23.88], [-5.8, 2.33, 7.34], [-7.73, 1.22, 6.73], [-7.73, 0.0, 8.75], [-5.8, 4.1, 8.85], [-5.79, 2.72, 10.78], [-7.73, 1.34, 10.75], [-7.73, 0.0, 12.69], [-5.8, 4.1, 12.69], [-5.8, 2.73, 14.62], [-7.73, 1.37, 14.62], [-7.73, 0.0, 16.56], [-5.8, 4.1, 16.56], [-5.8, 2.73, 18.49], [-7.73, 1.37, 18.49], [-7.72, 0.01, 20.43], [-5.79, 4.12, 20.35], [-5.87, 2.54, 22.05], [-7.7, 1.18, 22.46], [-7.69, 4.28, 24.77], [-5.61, 3.88, 23.95], [-1.94, 2.33, 7.34], [-3.87, 1.22, 6.73], [-3.86, 0.0, 8.75], [-1.93, 4.1, 8.85], [-1.93, 2.72, 10.78], [-3.86, 1.34, 10.75], [-3.86, 0.0, 12.69], [-1.93, 4.1, 12.69], [-1.93, 2.73, 14.62], [-3.86, 1.37, 14.62], [-3.86, 0.0, 16.56], [-1.93, 4.1, 16.56], [-1.93, 2.73, 18.49], [-3.86, 1.37, 18.49], [-3.82, 5.43, 20.39], [-1.88, 4.12, 20.44], [-1.98, 2.87, 22.43], [-3.83, 1.41, 22.27], [-4.31, 0.27, 24.23], [-2.33, 4.3, 24.43], [-13.53, 2.33, 7.34], [-0.0, 1.22, 6.73], [-0.0, 0.0, 8.75], [-13.52, 4.1, 8.85], [-13.52, 2.72, 10.78], [-15.45, 1.34, 10.75], [0.0, 0.0, 12.69], [-13.52, 4.1, 12.69], [-13.52, 2.73, 14.62], [0.0, 1.37, 14.62], [0.0, 0.0, 16.56], [-13.52, 4.1, 16.56], [-13.52, 2.73, 18.49], [0.0, 1.37, 18.49], [-15.45, 0.11, 20.5], [-13.58, 4.11, 20.45], [-13.48, 2.86, 22.43], [-0.02, 1.45, 22.57], [-15.44, 5.39, 24.46], [-13.2, 4.3, 24.41], [-5.44, 3.65, 43.67], [-4.64, 5.36, 43.35], [-7.11, 3.91, 43.26], [-7.88, 0.06, 43.41], [-7.89, 2.78, 42.04], [-7.31, 1.02, 41.94], [-4.74, 2.83, 41.98], [-5.45, 0.95, 41.83], [-8.03, 0.25, 40.41], [-7.32, 3.8, 40.28], [-9.89, 0.17, 40.3], [-5.29, 3.86, 40.23], [-5.3, 1.13, 38.81], [-9.9, 2.91, 38.71], [-7.33, 1.05, 38.7], [-8.04, 2.97, 38.62], [-5.46, 3.69, 37.2], [-4.75, 0.14, 37.11], [-7.32, 3.75, 37.1], [-7.87, 0.06, 37.01], [-7.87, 2.8, 35.6], [-7.32, 1.02, 35.5], [-4.75, 2.87, 35.49], [-5.46, 0.96, 35.4], [-8.04, 0.24, 33.98], [-7.33, 3.79, 33.9], [-9.9, 0.18, 33.89], [-5.3, 3.87, 33.79], [-5.3, 1.13, 32.38], [-9.9, 2.91, 32.29], [-7.33, 1.05, 32.28], [-8.04, 2.97, 32.19], [-5.46, 3.69, 30.77], [-4.77, 0.14, 30.69], [-7.32, 3.74, 30.7], [-7.87, 0.05, 30.57], [-7.88, 2.78, 29.2], [-7.34, 1.01, 29.07], [-4.75, 2.86, 29.09], [-5.48, 0.96, 28.92], [-8.06, 0.2, 27.55], [-7.28, 3.76, 27.58], [-9.92, 0.12, 27.43], [-5.25, 3.86, 27.35], [-5.09, 1.11, 25.82], [-9.82, 2.82, 25.88], [-7.26, 1.07, 25.76], [-7.98, 2.85, 25.96], [-10.59, 3.65, 43.67], [-9.79, 5.36, 43.35], [-12.26, 3.91, 43.26], [-13.03, 0.06, 43.41], [-13.04, 2.78, 42.04], [-12.46, 1.02, 41.94], [-9.9, 2.83, 41.98], [-10.6, 0.95, 41.83], [-13.18, 0.25, 40.41], [-12.47, 3.8, 40.28], [-15.04, 0.17, 40.3], [-10.44, 3.86, 40.23], [-10.45, 1.13, 38.81], [-15.05, 2.91, 38.71], [-12.48, 1.05, 38.7], [-13.19, 2.97, 38.62], [-10.62, 3.69, 37.2], [-9.9, 0.14, 37.11], [-12.47, 3.75, 37.1], [-13.02, 0.06, 37.01], [-13.02, 2.8, 35.6], [-12.47, 1.02, 35.5], [-9.9, 2.87, 35.49], [-10.62, 0.96, 35.4], [-13.19, 0.24, 33.98], [-12.48, 3.79, 33.9], [-15.05, 0.18, 33.89], [-10.45, 3.87, 33.79], [-10.45, 1.13, 32.38], [-15.05, 2.91, 32.29], [-12.48, 1.05, 32.28], [-13.19, 2.97, 32.19], [-10.62, 3.69, 30.77], [-9.9, 0.14, 30.69], [-12.47, 3.75, 30.69], [-13.03, 0.06, 30.59], [-13.01, 2.8, 29.17], [-12.46, 1.03, 29.12], [-9.91, 2.86, 29.07], [-10.61, 0.94, 28.94], [-13.22, 0.27, 27.6], [-12.51, 3.84, 27.48], [-15.07, 0.13, 27.55], [-10.49, 3.82, 27.32], [-10.6, 1.09, 25.89], [-15.22, 3.0, 25.75], [-12.61, 1.37, 26.12], [-13.28, 3.15, 25.72], [-0.29, 3.65, 43.67], [-14.94, 5.36, 43.35], [-1.95, 3.91, 43.26], [-2.73, 0.06, 43.41], [-2.74, 2.78, 42.04], [-2.16, 1.02, 41.94], [-15.05, 2.83, 41.98], [-0.3, 0.95, 41.83], [-2.88, 0.25, 40.41], [-2.17, 3.8, 40.28], [-4.74, 0.17, 40.3], [-0.14, 3.86, 40.23], [-0.15, 1.13, 38.81], [-4.75, 2.91, 38.71], [-2.18, 1.05, 38.7], [-2.89, 2.97, 38.62], [-0.31, 3.69, 37.2], [-15.05, 0.14, 37.11], [-2.17, 3.75, 37.1], [-2.72, 0.06, 37.01], [-2.72, 2.8, 35.6], [-2.17, 1.02, 35.5], [-15.06, 2.87, 35.49], [-0.31, 0.96, 35.4], [-2.89, 0.24, 33.98], [-2.18, 3.79, 33.9], [-4.75, 0.18, 33.89], [-0.15, 3.87, 33.79], [-0.15, 1.13, 32.38], [-4.75, 2.91, 32.29], [-2.18, 1.05, 32.28], [-2.89, 2.97, 32.19], [-0.31, 3.69, 30.77], [-15.05, 0.13, 30.72], [-2.17, 3.76, 30.69], [-2.74, 0.06, 30.58], [-2.73, 2.8, 29.18], [-2.17, 1.03, 29.13], [-15.04, 2.85, 29.1], [-0.32, 0.97, 29.02], [-2.86, 0.28, 27.57], [-2.15, 3.83, 27.54], [-4.71, 0.18, 27.45], [-0.14, 3.83, 27.45], [-0.11, 1.06, 25.99], [-4.68, 2.96, 25.82], [-2.1, 1.21, 25.98], [-2.78, 3.11, 25.68]], "relaxed_positions_A": [[-9.66, 2.33, 7.34], [-11.6, 1.22, 6.73], [-11.59, 0.0, 8.75], [-9.66, 4.1, 8.85], [-9.66, 2.72, 10.78], [-11.59, 1.34, 10.75], [-11.59, 0.0, 12.69], [-9.66, 4.1, 12.69], [-9.66, 2.73, 14.62], [-11.59, 1.37, 14.62], [-11.59, 0.0, 16.56], [-9.66, 4.1, 16.56], [-9.66, 2.73, 18.49], [-11.59, 1.37, 18.49], [-11.63, 5.43, 20.42], [-9.67, 4.11, 20.36], [-9.57, 2.51, 22.08], [-11.62, 1.37, 22.35], [-11.11, 0.2, 24.33], [-9.77, 3.9, 23.91], [-5.8, 2.33, 7.34], [-7.73, 1.22, 6.73], [-7.73, 0.0, 8.75], [-5.8, 4.1, 8.85], [-5.79, 2.72, 10.78], [-7.73, 1.34, 10.75], [-7.73, 0.0, 12.69], [-5.8, 4.1, 12.69], [-5.8, 2.73, 14.62], [-7.73, 1.37, 14.62], [-7.73, 0.0, 16.56], [-5.8, 4.1, 16.56], [-5.8, 2.73, 18.49], [-7.73, 1.37, 18.49], [-7.73, 0.01, 20.42], [-5.79, 4.12, 20.36], [-5.87, 2.53, 22.07], [-7.71, 1.16, 22.43], [-7.69, 4.34, 24.86], [-5.63, 3.86, 23.96], [-1.94, 2.33, 7.34], [-3.87, 1.22, 6.73], [-3.86, 0.0, 8.75], [-1.93, 4.1, 8.85], [-1.93, 2.72, 10.78], [-3.86, 1.34, 10.75], [-3.86, 0.0, 12.69], [-1.93, 4.1, 12.69], [-1.93, 2.73, 14.62], [-3.86, 1.37, 14.62], [-3.86, 0.0, 16.56], [-1.93, 4.1, 16.56], [-1.93, 2.73, 18.49], [-3.86, 1.37, 18.49], [-3.82, 5.43, 20.4], [-1.87, 4.11, 20.45], [-1.99, 2.88, 22.46], [-3.83, 1.39, 22.29], [-4.35, 0.27, 24.27], [-2.34, 4.36, 24.45], [-13.53, 2.33, 7.34], [-0.0, 1.22, 6.73], [-0.0, 0.0, 8.75], [-13.52, 4.1, 8.85], [-13.52, 2.72, 10.78], [-15.45, 1.34, 10.75], [0.0, 0.0, 12.69], [-13.52, 4.1, 12.69], [-13.52, 2.73, 14.62], [0.0, 1.37, 14.62], [0.0, 0.0, 16.56], [-13.52, 4.1, 16.56], [-13.52, 2.73, 18.49], [0.0, 1.37, 18.49], [-15.45, 0.12, 20.52], [-13.58, 4.11, 20.46], [-13.47, 2.86, 22.47], [-0.02, 1.45, 22.6], [-15.48, 5.39, 24.53], [-13.2, 4.33, 24.47], [-5.43, 3.67, 43.76], [-4.62, 5.38, 43.44], [-7.09, 3.93, 43.35], [-7.87, 0.09, 43.5], [-7.88, 2.81, 42.13], [-7.3, 1.05, 42.03], [-4.73, 2.85, 42.07], [-5.44, 0.97, 41.92], [-8.02, 0.27, 40.5], [-7.31, 3.83, 40.37], [-9.88, 0.2, 40.39], [-5.28, 3.88, 40.32], [-5.29, 1.16, 38.9], [-9.89, 2.94, 38.8], [-7.32, 1.08, 38.79], [-8.03, 2.99, 38.71], [-5.45, 3.72, 37.29], [-4.74, 0.17, 37.2], [-7.31, 3.78, 37.19], [-7.86, 0.09, 37.09], [-7.86, 2.82, 35.69], [-7.31, 1.05, 35.59], [-4.74, 2.9, 35.58], [-5.45, 0.99, 35.49], [-8.03, 0.26, 34.07], [-7.32, 3.81, 33.99], [-9.89, 0.2, 33.98], [-5.29, 3.89, 33.88], [-5.29, 1.16, 32.47], [-9.89, 2.94, 32.38], [-7.32, 1.08, 32.36], [-8.03, 2.99, 32.28], [-5.45, 3.72, 30.86], [-4.76, 0.17, 30.75], [-7.31, 3.78, 30.78], [-7.85, 0.09, 30.7], [-7.87, 2.81, 29.31], [-7.35, 1.04, 29.17], [-4.75, 2.89, 29.14], [-5.48, 0.98, 28.99], [-8.08, 0.21, 27.74], [-7.28, 3.8, 27.64], [-9.91, 0.13, 27.52], [-5.22, 3.88, 27.4], [-4.97, 1.13, 25.87], [-9.8, 2.83, 25.94], [-7.38, 1.03, 25.77], [-7.96, 2.87, 26.07], [-10.58, 3.67, 43.76], [-9.78, 5.38, 43.44], [-12.25, 3.93, 43.35], [-13.02, 0.09, 43.5], [-13.03, 2.81, 42.13], [-12.45, 1.05, 42.03], [-9.89, 2.85, 42.07], [-10.59, 0.97, 41.92], [-13.17, 0.27, 40.5], [-12.46, 3.83, 40.37], [-15.03, 0.2, 40.39], [-10.43, 3.88, 40.32], [-10.44, 1.16, 38.9], [-15.04, 2.94, 38.8], [-12.47, 1.08, 38.79], [-13.18, 2.99, 38.71], [-10.6, 3.72, 37.29], [-9.89, 0.17, 37.2], [-12.46, 3.78, 37.19], [-13.01, 0.09, 37.09], [-13.01, 2.82, 35.69], [-12.46, 1.05, 35.59], [-9.89, 2.9, 35.58], [-10.6, 0.99, 35.49], [-13.18, 0.26, 34.07], [-12.47, 3.81, 33.99], [-15.04, 0.2, 33.98], [-10.44, 3.89, 33.88], [-10.44, 1.16, 32.47], [-15.04, 2.94, 32.38], [-12.47, 1.08, 32.36], [-13.18, 2.99, 32.28], [-10.6, 3.72, 30.86], [-9.88, 0.17, 30.76], [-12.45, 3.78, 30.77], [-13.02, 0.09, 30.68], [-13.0, 2.83, 29.26], [-12.46, 1.06, 29.2], [-9.89, 2.89, 29.13], [-10.62, 0.96, 29.03], [-13.22, 0.3, 27.68], [-12.51, 3.86, 27.54], [-15.08, 0.15, 27.62], [-10.5, 3.83, 27.39], [-10.6, 1.1, 25.97], [-15.22, 3.0, 25.83], [-12.6, 1.39, 26.18], [-13.28, 3.16, 25.78], [-0.28, 3.67, 43.76], [-14.93, 5.38, 43.44], [-1.94, 3.93, 43.35], [-2.72, 0.09, 43.5], [-2.73, 2.81, 42.13], [-2.14, 1.05, 42.03], [-15.04, 2.85, 42.07], [-0.29, 0.97, 41.92], [-2.87, 0.27, 40.5], [-2.16, 3.83, 40.37], [-4.73, 0.2, 40.39], [-0.13, 3.88, 40.32], [-0.13, 1.16, 38.9], [-4.73, 2.94, 38.8], [-2.17, 1.08, 38.79], [-2.88, 2.99, 38.71], [-0.3, 3.72, 37.29], [-15.04, 0.17, 37.2], [-2.16, 3.78, 37.19], [-2.71, 0.09, 37.09], [-2.71, 2.82, 35.69], [-2.16, 1.05, 35.59], [-15.04, 2.9, 35.58], [-0.3, 0.99, 35.49], [-2.88, 0.26, 34.07], [-2.17, 3.81, 33.99], [-4.74, 0.2, 33.98], [-0.13, 3.89, 33.88], [-0.13, 1.16, 32.47], [-4.73, 2.94, 32.38], [-2.17, 1.08, 32.36], [-2.88, 2.99, 32.28], [-0.3, 3.72, 30.86], [-15.04, 0.16, 30.79], [-2.16, 3.78, 30.77], [-2.73, 0.09, 30.68], [-2.73, 2.83, 29.27], [-2.16, 1.06, 29.2], [-15.03, 2.88, 29.18], [-0.31, 0.99, 29.1], [-2.85, 0.3, 27.66], [-2.16, 3.85, 27.59], [-4.71, 0.2, 27.5], [-0.14, 3.85, 27.54], [-0.13, 1.07, 26.06], [-4.68, 2.97, 25.84], [-2.13, 1.27, 26.06], [-2.77, 3.17, 25.73]], "largest_force_eV_per_A": 0.011}, "notes_on_the_results": {"warnings": ["The joined cell has rearranged, moving an atom of Al in AlP by 1.3 Å, and another search could end elsewhere."]}, "run_times": ["structure search with the learned potential PET-MAD and D3 (224 atoms): 657 s on 16 vCPUs (AMD EPYC).", "r²SCAN+rVV10 potentials and edges of a bulk crystal in our DFT code, 2 runs (2 to 16 atoms): 10 to 12 s each on 16 vCPUs (AMD EPYC).", "HSE06 band edges of a bulk crystal in our DFT code, 2 runs (2 to 16 atoms): 4 to 16 s each on 16 vCPUs (AMD EPYC).", "r²SCAN+rVV10 relaxation of a slab in our DFT code, 5 runs (80 to 224 atoms): 31 to 2,788 s each on 16 vCPUs (AMD EPYC, Intel Xeon).", "r²SCAN+rVV10 single point of a slab in our DFT code, 5 runs (80 to 224 atoms): 25 to 299 s each on 16 vCPUs (AMD EPYC, Intel Xeon)."]}